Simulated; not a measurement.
{"series": "Guests on sites of Ga at the intrinsic stacking fault on (1 1 1) in zinc-blende GaAs", "what_changes": "the guest", "about": "These values are gathered from the members' own records, and the series may have further members that aren't given here. A pair of members is compared in the methods that have both. The methods disagree on it if two put it in opposite orders, each by more than any stated margin, and it's otherwise too close to tell if one is within that margin. Signs are counted likewise. A percentage is null where the mean size is within the margin. Agreement between methods doesn't show that they're right.", "quantities": [{"quantity": "the segregation energy on the site nearest the fault's middle, in eV", "methods_and_checks": [{"for": ["Be on a site of Ga, at a charge of −1", "Mg on a site of Ga, at a charge of −1", "Ca on a site of Ga, at a charge of −1", "Mn on a site of Ga, at a charge of −1", "Zn on a site of Ga, at a charge of −1", "Cd on a site of Ga, at a charge of −1"], "about": "Each energy is against a site far from the fault, and is negative where the fault binds the guest. The fault is polar: in r²SCAN an electron's potential energy steps by +0.002 eV across it, as the height rises towards the cation face. So a negative guest lies 0.002 eV higher anywhere above the fault, until free carriers screen the step. Its energies are shifted to count from the crystal on the other side, with the repeated cell's own field taken out. Every method takes r²SCAN's step, so they agree more than they otherwise would. r²SCAN relaxed a member in VASP 6.6.1, with plane waves and PAW, and any other functional is a single point on that structure, scaled to its own volume but for HSE06, which had one k-point and adds r²SCAN's change from that to its mesh. No segregation energy has been checked against a measurement. Any checks and tests that are quoted were made in another program, our DFT code, on like cells. On 33 cases in semiconductors, the two programs' segregation energies differed on average by 0.005 eV (2%) in r²SCAN and 0.004 (2%) in HSE06, and at most by 0.04 of 1.5 eV."}, {"for": ["B on a site of Ga, neutral", "Al on a site of Ga, neutral", "Sc on a site of Ga, neutral", "Fe on a site of Ga, neutral", "As on a site of Ga, neutral", "Y on a site of Ga, neutral", "Sb on a site of Ga, neutral", "Tl on a site of Ga, neutral"], "about": "Each energy is against a site far from the fault, and is negative where the fault binds the guest. r²SCAN relaxed a member in VASP 6.6.1, with plane waves and PAW, and any other functional is a single point on that structure, scaled to its own volume but for HSE06, which had one k-point and adds r²SCAN's change from that to its mesh. No segregation energy has been checked against a measurement. Any checks and tests that are quoted were made in another program, our DFT code, on like cells. On 33 cases in semiconductors, the two programs' segregation energies differed on average by 0.005 eV (2%) in r²SCAN and 0.004 (2%) in HSE06, and at most by 0.04 of 1.5 eV."}, {"for": ["C on a site of Ga, at a charge of +1", "Si on a site of Ga, at a charge of +1", "Ti on a site of Ga, at a charge of +1", "Ge on a site of Ga, at a charge of +1", "Zr on a site of Ga, at a charge of +1", "Sn on a site of Ga, at a charge of +1"], "about": "Each energy is against a site far from the fault, and is negative where the fault binds the guest. The fault is polar: in r²SCAN an electron's potential energy steps by +0.002 eV across it, as the height rises towards the cation face. So a positive guest lies 0.002 eV higher anywhere below the fault, until free carriers screen the step. Its energies are shifted to count from the crystal on the other side, with the repeated cell's own field taken out. Every method takes r²SCAN's step, so they agree more than they otherwise would. r²SCAN relaxed a member in VASP 6.6.1, with plane waves and PAW, and any other functional is a single point on that structure, scaled to its own volume but for HSE06, which had one k-point and adds r²SCAN's change from that to its mesh. No segregation energy has been checked against a measurement. Any checks and tests that are quoted were made in another program, our DFT code, on like cells. On 33 cases in semiconductors, the two programs' segregation energies differed on average by 0.005 eV (2%) in r²SCAN and 0.004 (2%) in HSE06, and at most by 0.04 of 1.5 eV."}], "members": [{"member": "Be on a site of Ga, at a charge of −1", "r2SCAN": 0.043, "HSE06": 0.038, "PBEsol": 0.041}, {"member": "B on a site of Ga, neutral", "r2SCAN": 0.041, "HSE06": 0.035, "PBEsol": 0.031}, {"member": "C on a site of Ga, at a charge of +1", "r2SCAN": 0.01, "HSE06": 0.002, "PBEsol": -0.002}, {"member": "Mg on a site of Ga, at a charge of −1", "r2SCAN": -0.042, "HSE06": -0.041, "PBEsol": -0.038}, {"member": "Al on a site of Ga, neutral", "r2SCAN": -0.011, "HSE06": -0.011, "PBEsol": -0.013}, {"member": "Si on a site of Ga, at a charge of +1", "r2SCAN": -0.006, "HSE06": -0.004, "PBEsol": -0.01}, {"member": "Ca on a site of Ga, at a charge of −1", "r2SCAN": -0.183, "HSE06": -0.166, "PBEsol": -0.164}, {"member": "Sc on a site of Ga, neutral", "r2SCAN": -0.123, "HSE06": -0.111, "PBEsol": -0.123}, {"member": "Ti on a site of Ga, at a charge of +1", "r2SCAN": -0.106, "HSE06": -0.094, "PBEsol": -0.117}, {"member": "Mn on a site of Ga, at a charge of −1", "r2SCAN": -0.025, "HSE06": -0.032, "PBEsol": -0.014}, {"member": "Fe on a site of Ga, neutral", "r2SCAN": -0.032, "HSE06": -0.034, "PBEsol": -0.034}, {"member": "Zn on a site of Ga, at a charge of −1", "r2SCAN": 0.014, "HSE06": 0.007, "PBEsol": 0.019}, {"member": "Ge on a site of Ga, at a charge of +1", "r2SCAN": -0.006, "HSE06": -0.004, "PBEsol": -0.006}, {"member": "As on a site of Ga, neutral", "r2SCAN": -0.18, "HSE06": -0.169, "PBEsol": -0.177}, {"member": "Y on a site of Ga, neutral", "r2SCAN": -0.199, "HSE06": -0.18, "PBEsol": -0.189}, {"member": "Zr on a site of Ga, at a charge of +1", "r2SCAN": -0.171, "HSE06": -0.155, "PBEsol": -0.177}, {"member": "Cd on a site of Ga, at a charge of −1", "r2SCAN": -0.035, "HSE06": -0.034, "PBEsol": -0.021}, {"member": "Sn on a site of Ga, at a charge of +1", "r2SCAN": -0.037, "HSE06": -0.032, "PBEsol": -0.035}, {"member": "Sb on a site of Ga, neutral", "r2SCAN": -0.264, "HSE06": -0.25, "PBEsol": -0.252}, {"member": "Tl on a site of Ga, neutral", "r2SCAN": -0.038, "HSE06": -0.032, "PBEsol": -0.029}], "agreement": {"margin": 0.01, "all methods": {"on_each_member's_sign": {"agree": 16, "disagree": 0, "too_close_to_tell": 4}, "on_each_pair's_order": {"agree": 160, "disagree": 1, "too_close_to_tell": 29}}, "HSE06 against r2SCAN": {"on_each_member's_sign": {"agree": 16, "disagree": 0, "too_close_to_tell": 4}, "on_each_pair's_order": {"agree": 166, "disagree": 0, "too_close_to_tell": 24}, "mean_difference": 0.00415, "mean_absolute_difference_as_percent_of_the_mean_size": 9.8, "mean_absolute_difference_in_changes_between_members_as_percent_of_their_mean_size": 10.3}, "PBEsol against r2SCAN": {"on_each_member's_sign": {"agree": 17, "disagree": 0, "too_close_to_tell": 3}, "on_each_pair's_order": {"agree": 163, "disagree": 1, "too_close_to_tell": 26}, "mean_difference": 0.002, "mean_absolute_difference_as_percent_of_the_mean_size": 8.8, "mean_absolute_difference_in_changes_between_members_as_percent_of_their_mean_size": 10.1}}}, {"quantity": "the segregation energy on the next site, 2.9 Å from the fault's middle, in eV", "methods_and_checks": [{"for": ["Be on a site of Ga, at a charge of −1", "Mg on a site of Ga, at a charge of −1", "Ca on a site of Ga, at a charge of −1", "Mn on a site of Ga, at a charge of −1", "Zn on a site of Ga, at a charge of −1", "Cd on a site of Ga, at a charge of −1"], "about": "Each energy is against a site far from the fault, and is negative where the fault binds the guest. The fault is polar: in r²SCAN an electron's potential energy steps by +0.002 eV across it, as the height rises towards the cation face. So a negative guest lies 0.002 eV higher anywhere above the fault, until free carriers screen the step. Its energies are shifted to count from the crystal on the other side, with the repeated cell's own field taken out. Every method takes r²SCAN's step, so they agree more than they otherwise would. r²SCAN relaxed a member in VASP 6.6.1, with plane waves and PAW, and any other functional is a single point on that structure, scaled to its own volume but for HSE06, which had one k-point and adds r²SCAN's change from that to its mesh. No segregation energy has been checked against a measurement. Any checks and tests that are quoted were made in another program, our DFT code, on like cells. On 33 cases in semiconductors, the two programs' segregation energies differed on average by 0.005 eV (2%) in r²SCAN and 0.004 (2%) in HSE06, and at most by 0.04 of 1.5 eV."}, {"for": ["B on a site of Ga, neutral", "Al on a site of Ga, neutral", "Sc on a site of Ga, neutral", "Fe on a site of Ga, neutral", "As on a site of Ga, neutral", "Y on a site of Ga, neutral", "Sb on a site of Ga, neutral", "Tl on a site of Ga, neutral"], "about": "Each energy is against a site far from the fault, and is negative where the fault binds the guest. r²SCAN relaxed a member in VASP 6.6.1, with plane waves and PAW, and any other functional is a single point on that structure, scaled to its own volume but for HSE06, which had one k-point and adds r²SCAN's change from that to its mesh. No segregation energy has been checked against a measurement. Any checks and tests that are quoted were made in another program, our DFT code, on like cells. On 33 cases in semiconductors, the two programs' segregation energies differed on average by 0.005 eV (2%) in r²SCAN and 0.004 (2%) in HSE06, and at most by 0.04 of 1.5 eV."}, {"for": ["C on a site of Ga, at a charge of +1", "Si on a site of Ga, at a charge of +1", "Ti on a site of Ga, at a charge of +1", "Ge on a site of Ga, at a charge of +1", "Zr on a site of Ga, at a charge of +1", "Sn on a site of Ga, at a charge of +1"], "about": "Each energy is against a site far from the fault, and is negative where the fault binds the guest. The fault is polar: in r²SCAN an electron's potential energy steps by +0.002 eV across it, as the height rises towards the cation face. So a positive guest lies 0.002 eV higher anywhere below the fault, until free carriers screen the step. Its energies are shifted to count from the crystal on the other side, with the repeated cell's own field taken out. Every method takes r²SCAN's step, so they agree more than they otherwise would. r²SCAN relaxed a member in VASP 6.6.1, with plane waves and PAW, and any other functional is a single point on that structure, scaled to its own volume but for HSE06, which had one k-point and adds r²SCAN's change from that to its mesh. No segregation energy has been checked against a measurement. Any checks and tests that are quoted were made in another program, our DFT code, on like cells. On 33 cases in semiconductors, the two programs' segregation energies differed on average by 0.005 eV (2%) in r²SCAN and 0.004 (2%) in HSE06, and at most by 0.04 of 1.5 eV."}], "members": [{"member": "Be on a site of Ga, at a charge of −1", "r2SCAN": 0.028, "HSE06": 0.025, "PBEsol": 0.031}, {"member": "B on a site of Ga, neutral", "r2SCAN": 0.057, "HSE06": 0.052, "PBEsol": 0.051}, {"member": "C on a site of Ga, at a charge of +1", "r2SCAN": 0.06, "HSE06": 0.055, "PBEsol": 0.05}, {"member": "Mg on a site of Ga, at a charge of −1", "r2SCAN": -0.027, "HSE06": -0.027, "PBEsol": -0.025}, {"member": "Al on a site of Ga, neutral", "r2SCAN": -0.005, "HSE06": -0.004, "PBEsol": -0.005}, {"member": "Si on a site of Ga, at a charge of +1", "r2SCAN": 0.011, "HSE06": 0.013, "PBEsol": 0.008}, {"member": "Ca on a site of Ga, at a charge of −1", "r2SCAN": -0.064, "HSE06": -0.061, "PBEsol": -0.065}, {"member": "Sc on a site of Ga, neutral", "r2SCAN": -0.066, "HSE06": -0.06, "PBEsol": -0.072}, {"member": "Ti on a site of Ga, at a charge of +1", "r2SCAN": -0.075, "HSE06": -0.069, "PBEsol": -0.088}, {"member": "Mn on a site of Ga, at a charge of −1", "r2SCAN": -0.024, "HSE06": -0.024, "PBEsol": -0.02}, {"member": "Fe on a site of Ga, neutral", "r2SCAN": -0.029, "HSE06": -0.028, "PBEsol": -0.034}, {"member": "Zn on a site of Ga, at a charge of −1", "r2SCAN": 0.002, "HSE06": 0.0, "PBEsol": 0.007}, {"member": "Ge on a site of Ga, at a charge of +1", "r2SCAN": 0.002, "HSE06": 0.005, "PBEsol": 0.001}, {"member": "As on a site of Ga, neutral", "r2SCAN": -0.044, "HSE06": -0.044, "PBEsol": -0.042}, {"member": "Y on a site of Ga, neutral", "r2SCAN": -0.08, "HSE06": -0.074, "PBEsol": -0.086}, {"member": "Zr on a site of Ga, at a charge of +1", "r2SCAN": -0.098, "HSE06": -0.091, "PBEsol": -0.109}, {"member": "Cd on a site of Ga, at a charge of −1", "r2SCAN": -0.024, "HSE06": -0.025, "PBEsol": -0.016}, {"member": "Sn on a site of Ga, at a charge of +1", "r2SCAN": -0.022, "HSE06": -0.017, "PBEsol": -0.021}, {"member": "Sb on a site of Ga, neutral", "r2SCAN": -0.055, "HSE06": -0.053, "PBEsol": -0.051}, {"member": "Tl on a site of Ga, neutral", "r2SCAN": -0.028, "HSE06": -0.025, "PBEsol": -0.024}], "agreement": {"margin": 0.01, "all methods": {"on_each_member's_sign": {"agree": 16, "disagree": 0, "too_close_to_tell": 4}, "on_each_pair's_order": {"agree": 161, "disagree": 0, "too_close_to_tell": 29}}, "HSE06 against r2SCAN": {"on_each_member's_sign": {"agree": 17, "disagree": 0, "too_close_to_tell": 3}, "on_each_pair's_order": {"agree": 162, "disagree": 0, "too_close_to_tell": 28}, "mean_difference": 0.00145, "mean_absolute_difference_as_percent_of_the_mean_size": 7.6, "mean_absolute_difference_in_changes_between_members_as_percent_of_their_mean_size": 8.3}, "PBEsol against r2SCAN": {"on_each_member's_sign": {"agree": 16, "disagree": 0, "too_close_to_tell": 4}, "on_each_pair's_order": {"agree": 163, "disagree": 0, "too_close_to_tell": 27}, "mean_difference": -0.00145, "mean_absolute_difference_as_percent_of_the_mean_size": 11.9, "mean_absolute_difference_in_changes_between_members_as_percent_of_their_mean_size": 13.6}}}]}